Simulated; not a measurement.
{"formula": "Ca2TiO(PO4)2", "space_group": "Cc", "property": "orbital make-up of the electronic states", "method": {"name": "r²SCAN, with Löwdin's projections of the states", "program": "our DFT code", "known_error": "In our tests on 61 crystals, our DFT code and VASP agreed within 0.05 eV on a centre and 1 point on a share nine times in ten, but another choice of orbitals often changes a share by 10 to 60% of itself, and typically moves a centre by 0.1 eV, or by 0.3 for an early metal's d and 0.7 for a metal's p."}, "notes": ["Our DFT code projects the states on free atoms' orbitals, made orthogonal by Löwdin's method, and our own script averages over energy, so counts and shares are approximate.", "A shell's centre is the mean energy of the middle 80% of its filled states, over all its element's atoms, and its marks are the means around their 10% and 90% points. Its count includes its share of the bonds, so a formally empty shell has one too.", "What a shell has below the lowest energy that is counted, as in the 2s bands of N, O and F, is left out, so its count can be short.", "Energies are from the valence-band top, and states are counted down to −12 eV. A shell may have gaps between its marks, so its centre is a mean and needn't be a level. Weight in a distant band can pull a mark far out, and the centre too.", "The shares of the highest filled and the lowest empty state are means over any states that are degenerate with them. Those within 0.3 eV can differ, since a flatter band nearby can outweigh that state.", "The rest of the states lies in shells that aren't named, such as most elements' outer s, or in no orbital, as between the atoms. Most metals' empty p shells aren't projected on, so their neighbours' counts and shares take in part of that weight.", "The empty d shell of Ca is projected on for the shares, and not for the counts.", "The d shell of Ca is wide enough to take in part of the neighbours' states, so its weight in the filled states can be too high.", "The remaining notes are on the crystal's structure and ground state.", "In a wide-gap oxide of Ti, V, Nb, Ta, Mo or W, the gap in r²SCAN is typically 0 to 15% below the measured edge of absorption, by our tests."], "structure": {"cell": {"a": 7.155, "b": 15.482, "c": 6.659, "beta": 120.02}, "sites": [["Ca", "4a", 0, 0.0428, 0], ["Ca", "4a", 0.0045, 0.3781, 0.5068], ["Ti", "4a", 0.2376, 0.2467, 0.2414], ["P", "4a", 0.004, 0.1608, 0.5078], ["P", "4a", 0.0038, 0.4265, 0.0073], ["O", "4a", 0.005, 0.2013, 0.0105], ["O", "4a", 0.1168, 0.1038, 0.7236], ["O", "4a", 0.1174, 0.3658, 0.2241], ["O", "4a", 0.1664, 0.2223, 0.4882], ["O", "4a", 0.1753, 0.482, 0.0012], ["O", "4a", 0.3336, 0.0185, 0.5166], ["O", "4a", 0.3441, 0.2762, 0.0259], ["O", "4a", 0.3896, 0.3963, 0.7925], ["O", "4a", 0.3923, 0.1333, 0.2895]], "relaxed_in": "r²SCAN", "starting_structure": "a guess, made by putting other elements into another crystal's structure, and relaxing or resizing it with learned potentials"}, "values": {"filled_shells": {"Ti 3d": {"electrons_per_atom": 1.9, "centre_eV": -3.23, "lower_mark_eV": -6.3, "upper_mark_eV": -0.9}, "P 3p": {"electrons_per_atom": 1.0, "centre_eV": -4.99, "lower_mark_eV": -6.0, "upper_mark_eV": -2.5}, "O 2p": {"electrons_per_atom": 5.1, "centre_eV": -2.62, "lower_mark_eV": -5.9, "upper_mark_eV": -0.5}}, "shares_within_0.3_eV_of_the_valence_band_top_percent": {"O 2p": 96, "Ca 3d": 1, "Ti 3d": 1, "the rest": 1}, "shares_within_0.3_eV_of_the_conduction_band_bottom_percent": {"Ti 3d": 86, "O 2p": 11, "P 3p": 1, "the rest": 2}, "shares_of_the_highest_filled_state_percent": {"O 2p": 96, "Ca 3d": 1, "Ti 3d": 1, "the rest": 1}, "shares_of_the_lowest_empty_state_percent": {"Ti 3d": 87, "O 2p": 8, "Ca 3d": 1, "the rest": 3}}, "ground_state": {"method": "r²SCAN", "program": "our DFT code", "energy_above_hull_meV_per_atom": 10, "magnetic_order": "none"}, "run_times": {"this_property": ["Our DFT code, r²SCAN single point with density of states, 2 runs (28 atoms, 5×5×5 k-mesh, 10×10×10 k-mesh for the density of states): 2.6 to 2.8 min each on 16 vCPUs (AMD EPYC).", "Of these, the runs added for the analysis of the shells (methods run: r²SCAN) used 42 vCPU-minutes.", "Of these, the runs added for the analysis of the band edges (methods run: r²SCAN) used 45 vCPU-minutes.", "A calculation may also rest on runs that weren't added for it."]}}